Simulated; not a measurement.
{"property": "how strain changes a point defect's energies", "host": "β-Ga2O3", "formula": "Ga2O3", "defect": "Fe on a site of Ga paired with Zr on a site of Ga", "symbol": "Fe_Ga–Zr_Ga", "method": "Plane-wave PAW DFT, in a supercell of 170 sites with one k-point away from Γ, Gaussian smearing of 0.01 eV and no symmetry, at 0 K and without vibrations, dispersion or spin–orbit coupling. Each charge starts from its own lowest site, structure and spin, which a search of many sites, rebonded shapes and random moves had found in r²SCAN and HSE06, without strain and with an older build. HSE06 relaxed the atoms to 0.005 eV/Å without strain, and to 0.01 at each strain of the series. DD-r²SCAN and r²SCAN each moved the atoms again, without strain. Each method has its own lattice and elastic constants, and its cutoff's middle is 510 eV in HSE06, 570 eV in DD-r²SCAN and 570 eV in r²SCAN. DD-r²SCAN is a dielectric-dependent global hybrid on r²SCAN, whose 26.5% of exact exchange is the inverse of r²SCAN's optical permittivity. G₀W₀ gives only the slope of the host's gap, on r²SCAN's orbitals and lattice and among 4×2×2 k-points, and warned that its gap or screening isn't converged. Each relaxed cell was searched for lower electronic states, with an open shell's net spin held. A strained one starts from the unstrained structure and magnetic order, so another form may come lower under strain. Dipoles come from the stress less the perfect supercell's, averaged over the defect's own symmetry. Charged formation energies have Kumagai and Oba's correction, with r²SCAN's static permittivity and its slope in the strain. Their dipoles take the band edge's own slope, in place of the program's estimated offset.", "known_error": "Against measurements, and as a share of their mean size, HSE06 missed the volumes of 12 dopants in Si, Ge, GaAs and diamond by 20% on average, the pressure shifts of 16 levels in Si, Ge, GaAs and InP by 19%, and the traceless dipoles of 6 defects in Si and diamond by 26%, with every clear sign right. Most of those levels' shifts are largely the band's own. No other host was checked, and so no oxide or nitride.", "definitions": "Strain and stress are positive in tension. The conventional cell's a lies along x and its b in the plane of x and y, and tensors are listed as xx, yy, zz, yz, xz and xy. The elastic dipole is minus the formation energy's slope in the strain, with the atoms' chemical potentials fixed. The relaxation volume is that energy's slope in the pressure, where 1 Å³ is 6.24 meV/GPa. It's the crystal's change of volume at a fixed number of sites. An atom's listed neighbours are only its nearest, and may leave out bonds that are over about a tenth longer. A charged defect's values depend on where its electrons go, and have the Fermi level tied to the valence band's top unless they name the conduction band. Where a strain splits either edge, dipoles and slopes take its mean, while the series takes the highest valence state and the lowest conduction one. Under biaxial strain the crystal is a film on the named plane with a free face, and under uniaxial stress a bar along the named direction with free sides, both by linear elasticity. The values hold only for the printed form and its copies under the host's symmetry. Any form on an unlike site or along an unlike bond wasn't strained, though it can lie close in energy and have slopes of the other sign.", "notes": ["All the methods share a supercell and k-point that needn't have the host's symmetry. Where an unpaired electron has nearly equal orbitals to choose from, that can pick one or turn the dipole."], "host_crystal": {"space_group": "C2/m", "a_b_c_Å": {"HSE06": [12.279, 3.042, 5.808], "DD-r²SCAN": [12.163, 3.017, 5.77], "r²SCAN": [12.256, 3.04, 5.809]}, "β_in_HSE06_degrees": 103.8, "volume_per_atom_Å3": {"HSE06": 10.53, "DD-r²SCAN": 10.28, "r²SCAN": 10.51}, "bulk_modulus_GPa": {"HSE06": 181, "DD-r²SCAN": 197, "r²SCAN": 181}, "elastic_constants_in_HSE06_GPa": {"C11": 246, "C12": 127, "C13": 135, "C15": -19, "C22": 357, "C23": 81, "C25": 14, "C33": 358, "C35": 8, "C44": 52, "C46": 18, "C55": 76, "C66": 99}, "band_gap_eV": {"HSE06": 4.19, "DD-r²SCAN": 5.74, "r²SCAN": 3.02}, "gap_under_pressure_meV_per_GPa": {"HSE06": 46.3, "DD-r²SCAN": 44.7, "r²SCAN": 45.0, "G₀W₀": 53.8}, "dipole_to_add_per_unit_charge_for_the_conduction_band_in_HSE06_eV": [8.4, 7.8, 9.0, 0.0, -0.6, 0.0]}, "states": [{"charge": 1, "net_spin_μB": 5, "structure_in_HSE06": {"point_group_within_0.04_Å": "1", "in_words": "One Zr has 6 O at 2.01 to 2.17 Å, and lies on a site of Ga, which in the perfect crystal has 6 neighbours at a mean 2.00 Å. One Fe has 6 O at 1.92 to 2.18 Å, and lies on a site of Ga, which in the perfect crystal has 6 neighbours at a mean 2.00 Å. The largest moments, in μB, are 4.23 on Fe, 0.16 on O, 0.12 on O and 0.10 on O.", "nearest_atoms_Å": ["Zr 0.00 1.57 -0.03", "Fe 0.00 -1.57 0.03", "O 0.35 -3.05 -1.14", "O -1.93 -1.47 -0.31", "O 0.36 -0.03 -1.21", "O 0.35 3.19 -1.19", "O -2.02 1.56 -0.32", "O -0.14 -3.03 1.46", "O 1.92 -1.47 0.73", "O 1.98 1.57 0.72", "O -0.14 0.04 1.49", "O -0.15 3.13 1.48"]}, "Bader_charges_and_volumes_in_HSE06": "Zr +2.74 e and 9.7 Å³; Fe +1.97 e and 7.5 Å³; the perfect host's Ga +2.01 e and 7.7 Å³; the perfect host's O -1.34 e and 12.4 Å³", "elastic_dipole_eV": {"HSE06": [10.4, 12.7, 11.4, -0.1, 0.6, 0.0], "DD-r²SCAN": [11.8, 14.6, 12.8, -0.1, 0.7, 0.0], "r²SCAN": [10.4, 12.8, 11.7, 0.0, 0.3, 0.0]}, "relaxation_volume_Å3": {"HSE06": 10.1, "DD-r²SCAN": 10.5, "r²SCAN": 10.2}, "relaxation_volume_with_the_Fermi_level_at_the_conduction_band_Å3": {"HSE06": 17.5, "DD-r²SCAN": 17.6, "r²SCAN": 17.4}, "slopes_of_the_formation_energy": {"meV_per_%_of_biaxial_strain": {"(0 0 1)": {"HSE06": -162, "DD-r²SCAN": -185, "r²SCAN": -160}}, "meV_per_%_of_strain_under_uniaxial_stress": {"[1 0 0]": {"HSE06": -32, "DD-r²SCAN": -37, "r²SCAN": -29}}}}, {"charge": 0, "net_spin_μB": 4, "structure_in_HSE06": {"point_group_within_0.04_Å": "1", "in_words": "One Zr has 6 O at 1.96 to 2.23 Å, and lies on a site of Ga, which in the perfect crystal has 6 neighbours at a mean 2.00 Å. One Fe has 6 O at 2.00 to 2.25 Å, and lies on a site of Ga, which in the perfect crystal has 6 neighbours at a mean 2.00 Å. The largest moments, in μB, are 3.63 on Fe.", "nearest_atoms_Å": ["Zr 0.01 1.50 -0.03", "Fe -0.01 -1.50 0.03", "O 0.45 0.09 -1.31", "O -1.97 -1.44 -0.34", "O 0.42 -3.11 -1.17", "O -2.02 1.57 -0.35", "O 0.34 3.18 -1.18", "O -0.12 0.14 1.56", "O 1.96 -1.44 0.77", "O 2.00 1.60 0.71", "O -0.12 -3.11 1.49", "O -0.14 3.16 1.46"]}, "Bader_charges_and_volumes_in_HSE06": "Zr +2.72 e and 9.7 Å³; Fe +1.48 e and 9.1 Å³", "elastic_dipole_eV": {"HSE06": [13.7, 14.5, 16.1, -0.2, 0.5, 0.0], "DD-r²SCAN": [15.2, 16.5, 17.8, -0.2, 0.5, 0.0], "r²SCAN": [13.4, 13.1, 16.2, -0.1, 0.2, 0.0]}, "relaxation_volume_Å3": {"HSE06": 12.9, "DD-r²SCAN": 13.2, "r²SCAN": 12.5}, "slopes_of_the_formation_energy": {"meV_per_%_of_biaxial_strain": {"(0 0 1)": {"HSE06": -185, "DD-r²SCAN": -206, "r²SCAN": -163}}, "meV_per_%_of_strain_under_uniaxial_stress": {"[1 0 0]": {"HSE06": -45, "DD-r²SCAN": -48, "r²SCAN": -43}}}}], "levels": [{"transition": "(+1/0)", "above_the_valence_band_eV": {"HSE06": 3.17, "DD-r²SCAN": 4.07, "r²SCAN": 2.56}, "growth_of_its_distance_from_the_valence_band_meV_per_GPa": {"HSE06": 18, "DD-r²SCAN": 17, "r²SCAN": 14}, "growth_of_its_distance_from_the_conduction_band_meV_per_GPa": {"HSE06": 28, "DD-r²SCAN": 28, "r²SCAN": 31}}], "agreement_of_the_methods": "Each of the defect's volumes and slopes has 3 methods. Of the 9 that aren't close to zero, they agree on every sign, and their range is a median 11% of the largest size. They agree on the order of the charges' volumes.", "series_in_HSE06": {"hydrostatic_pressure": {"volume_change_%": [-1.5, 0.0, 1.5], "pressure_GPa": [2.8, 0.0, -2.63], "band_gap_eV": [4.316, 4.19, 4.065], "charge_+1": {"change_in_formation_energy_meV": [172, 0, -168], "the_same_at_the_conduction_band_meV": [298, 0, -294], "mean_distance_from_Zr_to_its_6_nearest_O_Å": [2.08, 2.086, 2.092], "mean_distance_from_Fe_to_its_5_nearest_O_Å": [1.991, 2.0, 2.008]}, "charge_0": {"change_in_formation_energy_meV": [220, 0, -216], "mean_distance_from_Zr_to_its_5_nearest_O_Å": [2.053, 2.059, 2.065], "mean_distance_from_Fe_to_its_5_nearest_O_Å": [2.081, 2.092, 2.103]}, "(+1/0)_above_the_valence_band_eV": [3.218, 3.17, 3.122]}, "biaxial_strain_on_(0 0 1)": {"strain_%": [-2.0, -1.0, 0.0, 1.0, 2.0], "stress_GPa": [-7.17, -3.62, 0.0, 3.62, 7.17], "volume_change_per_unit_strain": 1.39, "band_gap_eV": [4.386, 4.293, 4.19, 4.038, 3.861], "rise_of_the_valence_top_beyond_its_mean_slope_meV": [-2, -1, 0, 41, 98], "charge_+1": {"change_in_formation_energy_meV": [316, 160, 0, -121, -224], "the_same_at_the_conduction_band_meV": [512, 263, 0, -273, -553], "mean_distance_from_Zr_to_its_6_nearest_O_Å": [2.073, 2.08, 2.086, 2.093, 2.099], "mean_distance_from_Fe_to_its_5_nearest_O_Å": [1.986, 1.992, 2.0, 2.007, 2.016]}, "charge_0": {"change_in_formation_energy_meV": [347, 180, 0, -189, -386], "mean_distance_from_Zr_to_its_5_nearest_O_Å": [2.053, 2.055, 2.059, 2.064, 2.069], "mean_distance_from_Fe_to_its_5_nearest_O_Å": [2.074, 2.082, 2.092, 2.102, 2.112]}, "(+1/0)_above_the_valence_band_eV": [3.201, 3.19, 3.17, 3.102, 3.008]}, "uniaxial_stress_along_[1 0 0]": {"strain_%": [-1.0, 0.0, 1.0], "stress_GPa": [-1.6, 0.0, 1.59], "volume_change_per_unit_strain": 0.39, "band_gap_eV": [4.221, 4.19, 4.157], "charge_+1": {"change_in_formation_energy_meV": [32, 0, -29], "the_same_at_the_conduction_band_meV": [63, 0, -62], "mean_distance_from_Zr_to_its_6_nearest_O_Å": [2.085, 2.086, 2.087], "mean_distance_from_Fe_to_its_5_nearest_O_Å": [1.997, 2.0, 2.003]}, "charge_0": {"change_in_formation_energy_meV": [45, 0, -44], "mean_distance_from_Zr_to_its_5_nearest_O_Å": [2.058, 2.059, 2.061], "mean_distance_from_Fe_to_its_5_nearest_O_Å": [2.089, 2.092, 2.095]}, "(+1/0)_above_the_valence_band_eV": [3.183, 3.17, 3.156]}}, "run_times": ["HSE06 relaxation and search for lower states of the perfect supercell, in the DFT code (170 atoms): 29 s on one H200.", "HSE06 relaxation and search for lower states, in the DFT code, 2 runs (170 atoms): 31 to 51 s each on one H100.", "HSE06 relaxations and searches for lower states under strain of the perfect supercell, in the DFT code, 2 runs (170 atoms): 53 to 57 s each on one H200.", "HSE06 relaxations and searches for lower states under strain of the perfect supercell, in the DFT code (170 atoms): 91 s on one H100.", "HSE06 relaxations and searches for lower states under strain, in the DFT code, 2 runs (170 atoms): 198 to 339 s each on one H100.", "DD-r²SCAN relaxation and search for lower states of the perfect supercell, in the DFT code (170 atoms): 42 s on one H200.", "DD-r²SCAN relaxation and search for lower states, in the DFT code, 2 runs (170 atoms): 43 to 70 s each on one H100.", "r²SCAN relaxation and search for lower states of the perfect supercell, in the DFT code (170 atoms): 139 s on 8 vCPUs (AMD EPYC).", "r²SCAN relaxation and search for lower states, in the DFT code, 2 runs (170 atoms): 307 to 539 s each on 8 vCPUs (AMD EPYC 9755)."]}